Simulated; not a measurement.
{"reaction": "Zr(N(CH3)2)4 + cyclo[OSiH2OSiH2] → Zr(OSiH2OSiH2N(CH3)2)(N(CH3)2)3", "site": "cyclo[OSiH2OSiH2] stands for a siloxane ring of two Si. The surface is silica.", "what": "Exchange, which opens the ring. It breaks Zr–N and Si–O, and makes Zr–O and Si–N.", "about": "In area-selective deposition, unwanted growth often starts at a few sites or flaws of the surface that should stay bare. This is one first reaction at such a site, of a precursor, a fragment of one, an inhibitor, a co-reactant or a by-product. The second reactant is a small molecule that stands for one site of a surface, and its other groups only cap the bonds that would go on into the solid. It's free in the gas, so it lacks the solid's stiffness, crowding and neighbouring sites, and a cap that bends round and binds can set a value or a trend. Each molecule is taken as a monomer, though some dimerise, as many of Al's do. The entropies and rates are those of two free molecules, so they don't give a chance of sticking to a surface. The reaction was listed by rule, so the same pair may react faster in another way, and its molecules may never have been made. A complex may be held by a cap, and needn't be the lowest. Formulas show which atoms were joined at the start, and no multiple bonds.", "method": {"program": "PySCF 2.15.1, in Gaussian basis sets with density fitting. Elements beyond Kr have scalar-relativistic core potentials, and lighter ones no relativity.", "search": "The learned potential OrbMol-v2 searched each molecule's shapes, conformers and spins. It sought the path from random guesses with the bonds half made, and by drawing the free molecules together, and followed each saddle down on both sides. Isomers of one complex are taken to interconvert freely.", "structures": "The lowest few forms of each molecule and the lowest path's saddles were relaxed in ωB97X-D3(BJ), in def2-TZVP with def2-SVP on C and H. So were that path's intermediates, and the reactants' complex and the deepest one where the potential binds them by over 34 kJ/mol, in one whole spin. That functional also gave the harmonic vibrations (by finite differences), the dipoles, the Mayer bond orders and the Hirshfeld charges, whose free atoms are spherical, spin-restricted Hartree–Fock ones.", "energies": "Single points on those structures in def2-TZVPD, with no counterpoise correction. ωB97M-V is the main method, and each molecule has the spin that is lowest in it. Open shells are unrestricted, and so is a singlet saddle, pair's complex or molecule with a partly filled d shell, where ωB97X-D3(BJ) finds that lower. Those states were tested for stability only in that functional, from which the others start. The d⁰ molecules of Cr, Ru and Os were tested too, unless a doubt says otherwise, but are taken as open shells only where all four functionals prefer that by 8 kJ/mol or more, since exact exchange favours it. Other singlet molecules are restricted and untested. r²SCAN has no exact exchange, and usually puts barriers too low. Spin–orbit coupling is left out, but for the levels of free O, OH and halogen atoms, which are from separate first-order PBE0 runs in our DFT code.", "thermal_terms": "Ideal gases at 1 bar, of rigid rotors with unscaled harmonic vibrations, each in one conformer. The entropy of modes under about 100 cm⁻¹ is damped by Grimme's formula. All the methods share these terms.", "rates": "Transition-state theory from the free reactants over each saddle, with Eckart's tunnelling. That is in series with their meeting, as hard spheres 5 Å across, and with the products' parting, by detailed balance with such a meeting (or for a single product, with its falling apart at kT/h). They're forward rates, in the limit of high pressure, with any complex in a steady state. An error of 10 kJ/mol changes one eightfold at 300 °C. The shared entropies' error can be tenfold too, and isn't in the spread."}, "known_errors": ["Against measurements on small molecules, ωB97M-V missed three of our five marks. Its reaction enthalpies are off by 7 kJ/mol on average (8%) in 27 cases with no transition metal, which passed, and by 20 (24%) in 14 with one, which missed. Its 16 rates of abstraction are off threefold on average, which passed. Its 12 other rates are off twentyfold, and their changes between like cases by 106%, which missed. The worst are its only two of transition metals: Ti(NMe2)4 with NH3 is ten million times too slow, for no known reason, and Fe(CO)4 with H2, which changes spin, 20,000 times too fast. Its 20 activation energies are off by 7 kJ/mol (42%), which missed. In that order CCSD(T), which lacks that Ti case, is off by 6%, 16%, elevenfold, eightfold and 21%. Four more cases have no calculated rate. Nearly all the rates are of silanes and germanes, and none is of Mo, W, Ru, Rh or Ir, nor of an exchange between centres, a silylation, an addition to an oxo or a transfer of O.", "In 47 random cases with a rate, most of them small, a separate search from other random starts gave one over ten times higher in 1 (2%), by 300,000 times, and over ten times lower in 2.", "DFT refines only the potential's lowest saddle for a stage, unless that fails. ", "No site's model was checked against a measurement on a surface. So a small difference between two sites may be chance."], "molecules": {"Zr(N(CH3)2)4": {"spin": "singlet", "reacting_bonds": ["Zr–N 2.05 Å, order 0.90"], "charges_e": ["Zr +0.67"], "dipole_D": 0.02, "symmetry_number": 2}, "cyclo[OSiH2OSiH2]": {"spin": "singlet", "reacting_bonds": ["Si–O 1.68 Å, order 1.06"], "charges_e": ["Si +0.50"], "dipole_D": 0.0, "symmetry_number": 4}, "Zr(OSiH2OSiH2N(CH3)2)(N(CH3)2)3": {"spin": "singlet", "reacting_bonds": ["Zr–O 2.02 Å, order 0.75", "Si–N 1.76 Å, order 0.93"], "charges_e": ["Zr +0.66", "Si +0.44"], "dipole_D": 3.29, "symmetry_number": 1}}, "the_parted_bond_in_the_product": "Zr–N 2.62 Å, order 0.17", "reaction_enthalpy_at_298_K_kJ_mol": {"ωB97M-V": -203.7, "PW6B95-D3(BJ)": -195.4, "PBE0-D3(BJ)": -193.6, "r²SCAN-D4": -193.9, "range": "10.1 kJ/mol, 5% of their mean size", "signs": "agree"}, "of_which_zero_point_kJ_mol": 11.3, "reaction_entropy_at_298_K_J_mol_K": -189.3, "ωB97M-V_reaction_free_energy_at_1_bar_kJ_mol": {"100 °C": -133.2, "200 °C": -114.7, "300 °C": -96.5, "400 °C": -78.6}, "paths": [{"whole_spin": "singlet", "tries": 124, "path": "The lowest found. A lower one may exist.", "stages": [{"no_barrier": "On the potential the free reactants can fall together into an intermediate with both the old and the new bonds with no barrier. ωB97X-D3(BJ) single points at 27 places on that approach, from +8 to -156 kJ/mol over those molecules in their lowest spins, show none over 4 kJ/mol, though one between two of them wouldn't show, and that functional and basis tend to bind more than ωB97M-V does."}, {"saddle_between": "an intermediate with both the old and the new bonds and the product, by descents on the potential, whose saddle is like this one", "imaginary_mode_cm-1": "91i", "enthalpy_over_the_free_reactants_at_298_K_kJ_mol": {"ωB97M-V": -129.5, "PW6B95-D3(BJ)": -129.0, "PBE0-D3(BJ)": -124.2, "r²SCAN-D4": -119.6, "range": "9.9 kJ/mol, 8% of their mean size", "signs": "agree"}, "of_which_zero_point_kJ_mol": 12.1, "entropy_at_298_K_J_mol_K": -205.8, "parting": ["Zr–N 2.32 Å, order 0.36", "Si–O 1.92 Å, order 0.57"], "forming": ["Zr–O 2.19 Å, order 0.33", "Si–N 1.88 Å, order 0.75"], "charge_on_the_first_reactants_atoms_e": 0.2, "structure_Å": "Zr 0.00 0.00 0.00; C -3.10 -0.34 -0.01; H -3.23 0.60 -0.57; H -4.07 -0.62 0.44; H -2.82 -1.13 -0.72; N -2.06 -0.20 1.03; C -2.47 0.83 2.00; H -2.68 1.78 1.48; H -1.66 1.01 2.72; H -3.37 0.52 2.55; C 2.30 -1.18 1.81; H 2.92 -2.04 1.51; H 1.42 -1.57 2.36; H 2.89 -0.58 2.53; N 1.88 -0.39 0.67; C 3.00 0.16 -0.07; H 2.64 0.75 -0.93; H 3.67 -0.63 -0.46; H 3.61 0.84 0.56; C 0.89 2.76 1.28; H 1.44 3.58 0.78; H 1.62 2.09 1.74; H 0.29 3.23 2.09; N 0.06 2.03 0.35; C -0.91 2.90 -0.30; H -1.55 2.32 -0.99; H -0.41 3.68 -0.90; H -1.57 3.42 0.42; C -0.65 -1.11 -2.80; H -1.02 -1.90 -2.12; H 0.12 -1.57 -3.45; H -1.49 -0.80 -3.45; N -0.11 0.01 -2.04; C 0.43 1.04 -2.91; H 0.83 1.87 -2.32; H 1.24 0.65 -3.55; H -0.35 1.45 -3.59; O -0.60 -2.06 0.43; Si -1.80 -1.84 1.91; H -3.19 -1.82 2.47; H -0.84 -1.36 2.94; O -1.71 -3.56 1.85; Si -0.59 -3.70 0.67; H 0.73 -4.21 1.12; H -1.04 -4.44 -0.53"}], "lowest_complexes_found": [{"what": "an intermediate with both the old and the new bonds", "enthalpy_over_the_free_reactants_at_298_K_kJ_mol": {"ωB97M-V": -132.1, "PW6B95-D3(BJ)": -133.8, "PBE0-D3(BJ)": -129.3, "r²SCAN-D4": -124.3, "range": "9.5 kJ/mol, 7% of their mean size", "signs": "agree"}, "entropy_at_298_K_J_mol_K": -195.4, "parting": ["Zr–N 2.27 Å, order 0.46", "Si–O 1.79 Å, order 0.73"], "forming": ["Zr–O 2.25 Å, order 0.29", "Si–N 1.92 Å, order 0.67"], "charge_on_the_first_reactants_atoms_e": 0.19}, {"what": "the reactants' complex", "enthalpy_over_the_free_reactants_at_298_K_kJ_mol": {"ωB97M-V": -74.5, "PW6B95-D3(BJ)": -83.2, "PBE0-D3(BJ)": -79.0, "r²SCAN-D4": -73.7, "range": "9.5 kJ/mol, 12% of their mean size", "signs": "agree"}, "entropy_at_298_K_J_mol_K": -197.8, "parting": ["Zr–N 2.22 Å, order 0.49", "Si–O 1.71 Å, order 0.98"], "forming": ["Zr–O 3.53 Å, order 0.03", "Si–N 1.93 Å, order 0.66"], "other_bonds_between_the_two": ["Zr–Si 3.01 Å, order 0.18", "Zr–H 2.19 Å, order 0.24"], "charge_on_the_first_reactants_atoms_e": 0.25}]}], "rates": {"°C": [100, 200, 300, 400], "log10_rate_constant_cm3_per_molecule_and_s": {"ωB97M-V": [-9.6, -9.5, -9.5, -9.4], "PW6B95-D3(BJ)": [-9.6, -9.5, -9.5, -9.4], "PBE0-D3(BJ)": [-9.6, -9.5, -9.5, -9.4], "r²SCAN-D4": [-9.6, -9.5, -9.5, -9.4], "range": [0.0, 0.0, 0.0, 0.0]}, "ωB97M-V_log10_chance_per_collision": [0.0, 0.0, 0.0, 0.0], "ωB97M-V_limited_at_300_°C_by": "the reactants' meeting, so this is only a ceiling, and the need to line up can make the real rate far lower", "ωB97M-V_tunnelling_factor_at_the_highest_saddle": [1.0, 1.0, 1.0, 1.0]}, "doubts": ["Some of these results are doubtful; see the notes after them."], "notes_on_the_results": {"doubts": ["In the product the new group has bent back and binds the metal again (Zr–N 2.62 Å, order 0.17), which lowers its enthalpy and entropy. A surface may not allow that, unless it's by a neighbouring group of the site itself.", "Its highest saddle lies below the free reactants in electronic energy, where transition-state theory overstates the rate."]}, "run_times": ["search over shapes, conformers and spins, with the learned potential OrbMol-v2, 2 runs (37 to 45 atoms): 177 to 374 s each on 16 vCPUs (AMD EPYC).", "ωB97X-D3(BJ) relaxations and vibrations, and single points in four functionals, in PySCF (37 atoms): 5,723 s on 16 vCPUs (AMD EPYC).", "search over shapes, conformers and spins, with the learned potential OrbMol-v2 (8 atoms): 16 s on 4 vCPUs (AMD EPYC).", "ωB97X-D3(BJ) relaxations and vibrations, and single points in four functionals, in PySCF (8 atoms): 87 s on 8 vCPUs (AMD EPYC).", "ωB97X-D3(BJ) relaxations and vibrations, and single points in four functionals, in PySCF (45 atoms): 12,701 s on 32 vCPUs (AMD EPYC).", "search for a reaction's path, with the learned potential OrbMol-v2 (45 atoms): 4,029 s on 16 vCPUs (AMD EPYC).", "ωB97X-D3(BJ) single points along a path, in PySCF (45 atoms): 2,364 s on 32 vCPUs (AMD EPYC).", "ωB97X-D3(BJ) saddle search and vibrations, and single points in four functionals, in PySCF (45 atoms): 10,438 s on 32 vCPUs (AMD EPYC).", "ωB97X-D3(BJ) relaxation of a complex, its vibrations, and single points in four functionals, in PySCF, 2 runs (45 atoms): 11,722 to 15,690 s each on 32 vCPUs (AMD EPYC)."]}